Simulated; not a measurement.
{"title": "Ca dissolved in Ti₃SiC₂", "series": ["Ca in conducting carbides, on a metal's site", "Ca in conducting carbides, on a non-metal's site", "Guests in Ti₃SiC₂, on the Si site", "Guests in Ti₃SiC₂, on the Ti site"], "method": "Plane-wave PAW DFT in our DFT code, in a neutral periodic cell of the ideal crystal, of fixed size, at 0 K, with no zero-point energy or spin–orbit coupling. The learned potential PET-OMat-S 1.0 proposed starting structures, and gives none of the values. r²SCAN relaxed them with quicker settings: a 2×2×2 k-mesh, a smearing of 0.2 eV, coarser grids, larger cores for a host's late metals, and plane waves that fade out around 390 eV. r²SCAN's energies are single points at those structures, on a 6×6×4 mesh (interpolated from a coarser one) with that cutoff at 390 eV and a search for lower electronic and magnetic states, and are extrapolated from a smearing of 0.1 eV to none. PBEsol, RPBE and optB86b-vdW gave single points on the coarse mesh, with spin only where r²SCAN has moments and with those structures stretched to each one's own lattice, and take r²SCAN's correction for the mesh.", "definitions": "A solution energy is that of putting one guest atom in the crystal, and is positive where that costs energy. The guest comes from face-centred cubic Ca. A removed host atom joins its own pure element (hexagonal close-packed Ti; diamond-cubic Si; diamond), so energies for different sites aren't for one equilibrium. A relaxation volume is by how much the defect would swell the crystal at a fixed shape (which the bulk modulus also assumes), from the cell's pressure. The strain energy is roughly what that swelling would take off the solution energy, and hasn't been taken off.", "known_errors": "These solution energies haven't been checked against measurements. In tests, a final mesh 1.6 times as dense moved 9 solution energies by 0.03 eV on average (0.9% of their size, and 0.06 eV at most). Cells of twice the size moved 15 solution energies by 0.05 eV on average (1.4% of their size, and 0.19 eV at most). VASP in our DFT code's place moved 9 solution energies by 0.01 eV on average (0.3% of their size, and 0.03 eV at most).", "host": {"name": "Ti₃SiC₂", "structure": "layered MAX phase", "space_group": "P6_3/mmc (194)", "r²SCAN lattice constants, Å": [3.067, 3.067, 17.681], "r²SCAN bulk modulus, GPa": 193, "supercell": "192 sites, at least 12.27 Å from their images", "formation energy, eV per atom": {"r²SCAN": -0.97, "PBEsol": -0.93, "RPBE": -0.86, "optB86b-vdW": -0.93}, "r²SCAN mean Bader charges, e": {"Ti": 1.62, "Si": -1.04, "C": -1.92}}, "sites": {"on the Ti site": {"solution energy, eV": {"against pure Ti": {"r²SCAN": 2.96, "PBEsol": 3.23, "RPBE": 3.0, "optB86b-vdW": 3.02}}, "agreement": "r²SCAN, PBEsol, RPBE and optB86b-vdW put it from 2.96 to 3.23 eV, a spread of 9% of r²SCAN's value.", "in r²SCAN": {"guest's nearest atoms' distances, Å": {"C": [2.44, 2.44, 2.44], "Si": [2.89, 2.89, 2.9], "Ti": [3.14, 3.14, 3.15, 3.15, 3.15, 3.15]}, "guest's Bader charge, e": 1.3, "guest's Bader volume, Å³": 11.7, "guest's moment, μB": 0.0, "relaxation volume, Å³": 12.4, "those distances in the perfect crystal, Å": {"C": [2.09, 2.09, 2.09], "Si": [2.7, 2.7, 2.7]}, "guest's distance from the site, Å": 0.5, "largest move of a host atom, Å": 0.68, "strain energy of the fixed cell, eV": 0.04, "atoms around the guest (x y z from it, Å)": "C 0.00 -1.84 1.60; C 1.59 0.92 1.60; C -1.60 0.92 1.61; Si 0.00 2.42 -1.57; Si -2.10 -1.21 -1.57; Si 2.12 -1.22 -1.57; Ti 1.53 -2.69 0.54; Ti 3.10 0.02 0.54; Ti -1.54 -2.69 0.54; Ti 1.56 2.68 0.54; Ti -3.10 0.02 0.54; Ti -1.57 2.68 0.54; Ti 1.52 -0.88 2.86; Ti -1.52 -0.88 2.86; Ti 0.00 1.76 2.86", "each Wyckoff site's energy over the lowest, with the quicker settings, eV": [["2a", 1.84], ["4f", 0.0]]}}, "on the Si site": {"solution energy, eV": {"against pure Si": {"r²SCAN": 2.81, "PBEsol": 2.86, "RPBE": 2.84, "optB86b-vdW": 2.66}}, "agreement": "r²SCAN, PBEsol, RPBE and optB86b-vdW put it from 2.66 to 2.86 eV, a spread of 7% of r²SCAN's value.", "in r²SCAN": {"guest's nearest atoms' distances, Å": {"Ti": [2.81, 2.81, 2.81, 2.82, 2.82, 2.82], "Si": [3.05, 3.06, 3.06, 3.06, 3.06, 3.06], "C": [3.62, 3.62, 3.62, 3.63, 3.63, 3.63]}, "guest's Bader charge, e": 0.92, "guest's Bader volume, Å³": 13.2, "guest's moment, μB": 0.0, "relaxation volume, Å³": 10.1, "those distances in the perfect crystal, Å": {"Ti": [2.7, 2.7, 2.7, 2.7, 2.7, 2.7], "Si": [3.07, 3.07, 3.07, 3.07, 3.07, 3.07]}, "guest's distance from the site, Å": 0.0, "largest move of a host atom, Å": 0.12, "strain energy of the fixed cell, eV": 0.03, "atoms around the guest (x y z from it, Å)": "Ti 0.00 -1.85 2.12; Ti 0.00 -1.84 -2.13; Ti 1.60 0.93 2.12; Ti -1.60 0.93 2.12; Ti 1.60 0.93 -2.13; Ti -1.60 0.93 -2.13; Si -1.43 -2.70 0.00; Si 1.62 2.59 0.00; Si 1.44 -2.70 0.00; Si 3.06 0.11 0.00; Si -3.06 0.11 0.00; Si -1.63 2.59 0.00"}}}, "run_times": ["r²SCAN relaxation of the perfect supercell, in our DFT code (192 atoms): 189 s on 16 vCPUs (AMD EPYC).", "r²SCAN single points at the full cutoff, on the fine mesh with a search for lower electronic states, and on the coarse mesh, in our DFT code (192 atoms): 1,131 s on 32 vCPUs (AMD EPYC).", "single points in PBEsol, RPBE, optB86b-vdW, in our DFT code (192 atoms): 349 s on 8 vCPUs (AMD EPYC).", "relaxations of a reference crystal or molecule in each functional, in our DFT code, 10 runs (2 to 12 atoms): 4 to 38 s each on 8 vCPUs (AMD EPYC, Intel Xeon 6975P-C).", "a search for single sites' forms with the learned potential PET-OMat-S 1.0, which only proposes structures, 2 runs (192 atoms): 74 to 108 s each on 4 vCPUs (Intel Xeon).", "r²SCAN relaxations of one site, in our DFT code, 2 runs (192 atoms): 220 to 535 s each on 8 vCPUs (AMD EPYC 9755).", "r²SCAN single points at the full cutoff, on the fine mesh with a search for lower electronic states, and on the coarse mesh, in our DFT code, 2 runs (192 atoms): 61 to 132 s each on one H100.", "single points in PBEsol, RPBE, optB86b-vdW, in our DFT code, 2 runs (192 atoms): 13 s each on one H100."]}